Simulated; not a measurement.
{"material": "Cmcm CaTi₂O₄(001) on R-3c Al₂O₃(01-12)", "family": "metals on semiconductors and insulators", "design": {"substrate": "Al2O3", "film": "CaTi2O4", "fit": 1}, "method": "One abrupt interface between two stoichiometric slabs in vacuum, at 0 K, with the film strained to the substrate. Indices are on the axes of each space group's standard setting. Each crystal was relaxed beforehand in r²SCAN+rVV10 in VASP. The learned potential PET-MAD ranked its faces and endings, and with D3 chose the arrangement, and but for magnetic metals and some other magnets set the film's thinning and inner displacements and each slab's far face, which DFT holds as they are. r²SCAN+rVV10 in our DFT code (PAW, 480 eV, dipole correction) relaxed up to 6 Å on each side of the interface, and the same atoms of each slab alone, for up to three pairs of endings. The values are those of the pair with the highest work of separation less the cost of its two cuts, which is the potential's less what the bare slabs gain in DFT. Band edges are those of the unstrained bulk crystals in HSE06, plus any spin–orbit shift from r²SCAN in VASP, lined up by the atoms' potentials in each slab's middle, and followed to the interface along any field there.", "check_against_measurements": {"summary": "The barriers were compared with published measurements on 249 pairs, whatever face was measured and with a pair's two barriers related by its measured gap, and were 0.45 eV off for electrons and 0.53 for holes (root mean square), with the largest misses on wide gaps. Their differences between two substrates under one metal beat predicting none, though for electrons only narrowly without the gaps of over 5 eV, but those between two metals on one substrate didn't: they were 0.44 eV off against 0.38, though 70% of those measured at 0.2 eV or more had the right sign. The works were compared with those of 62 pairs, mostly from liquid drops on ceramics or glass and then raised by 28% (the median by which the solid metals' calculated surface energies exceed their liquids' measured surface tensions), and were 0.76 J/m² too high on average, most of all on nitrides, SiC and diamond, and their differences were worse than predicting none (1.04 against 0.54 J/m²). The dipole is unchecked. Where two metals' barriers were calculated to differ by 0.65 eV or more, the measured difference was typically a third of that, so a ranking of metals is the calculation's, and may not hold in real contacts. The 25 electron barriers that were calculated at 0.6 eV or less, with 1.5 eV or more for holes, were 0.5 eV too low on average. About a fifth of the library was added after this comparison: most of its magnets, ordered alloys and semimetals, every crystal of over 24 atoms, and those with Pr, Nd or a noble gas. Eleven electron barriers with those metals, seven of them Cr's, were then 0.77 eV off, or 0.43 without Cr on BN, which was 2.2 eV too low. Three more were stopped unfinished.", "properties": {"electron barrier": {"bar": "missed, with an error in a change of substrate of 0.63 eV, against a bar of 0.40 and 1.31 for predicting no change", "least_change_taken_as_resolved": "0.65 eV"}, "hole barrier": {"bar": "missed, with an error in a change of substrate of 0.80 eV, against a bar of 0.40 and 1.71 for predicting no change", "least_change_taken_as_resolved": "0.8 eV"}}, "failed": {"a barrier's change between two metals on one substrate": "an error of 0.44 eV, against a bar of 0.40 and 0.38 for predicting no change", "work of separation": "an error in a change of 1.04 J/m², against a bar of 0.45 and 0.54 for predicting no change"}}, "known_limit": "Against measurements of liquid metals on crystals with a gap, this method's works of separation did worse than predicting no change. They are those of ideal, clean faces, and can be many times the measured ones, above all on diamond, SiC and nitrides. Our DFT code often warns that a k-mesh, which is shifted off Γ, lacks the crystal's symmetry. For 107 bulk crystals with that warning, the HSE06 gaps were within 0.1 eV of VASP's. Its effect on the slabs is untested.", "warnings": ["Nothing tests how far the two crystals would react in time, or whether this interface could be grown. Other faces, endings or oxygen contents can give very different values."], "substrate": {"formula": "Al2O3", "space_group": "R-3c", "lattice_lengths_A": [4.749, 4.749, 12.952], "face": "(01-12)", "cells_in_the_ending": 1, "outer_planes_before_relaxing": "O₂, Al₂ at 0.4 Å, O₂ at 1.1 Å, Al₂ at 1.8 Å", "on_the_relaxed_bare_face": "each element's outermost atom lies at a depth of 0.0 Å for O and 0.4 Å for Al", "hse06_gap_eV": 8.2, "r2scan_rvv10_gap_without_spin_orbit_coupling_eV": 7.18, "spin_orbit_coupling_included": false, "bare_ionisation_energy_eV": 8.26, "bare_electron_affinity_eV": 0.06}, "film": {"formula": "CaTi2O4", "space_group": "Cmcm", "lattice_lengths_A": [3.07, 9.7, 10.027], "face": "(001)", "cells_in_the_ending": 1, "outer_planes_before_relaxing": "CaO, O at 1.4 Å, Ti at 1.9 Å, O at 2.5 Å", "on_the_relaxed_bare_face": "each element's outermost atom lies at a depth of 0.0 Å for Ca, 0.1 Å for O and 1.8 Å for Ti", "note": "The lattice lengths are the unstrained crystal's, and the bare levels the strained film's.", "bare_work_function_eV": 2.8}, "fit": "5 cells of CaTi₂O₄(001) on 3 of Al₂O₃(01-12), with [1-10] along [01-1-1], in 72.9 Å² and 255 atoms; the film is strained by +1.2% and −3.3% in the plane and +1.0% along its normal", "values": {"electron_barrier_eV": 2.72, "hole_barrier_eV": 5.48, "work_of_separation_J_per_m2": 1.32, "shortest_distance_across_A": 1.85, "interface_dipole_eV": 0.01}, "standard_errors": {}, "definitions": {"electron_barrier_eV": "The substrate's conduction edge less the Fermi level.", "hole_barrier_eV": "The Fermi level less the substrate's valence edge.", "work_of_separation_J_per_m2": "The energy to part the interface into two relaxed slabs, with the film still strained.", "shortest_distance_across_A": "The shortest distance between an atom of the substrate and one of the film.", "interface_dipole_eV": "How far joining raises the film's levels against the substrate's, from where a common vacuum level puts them."}, "search": ["the learned potential PET-MAD, with D3's dispersion, relaxed 32 placings of 2 pairs of endings, and has a work of separation of 1.46 J/m² for this one", "Al₂O₃ ends, before relaxing and in one cell of its face, in O₂, Al₂ at 0.4 Å, O₂ at 1.1 Å, Al₂ at 1.8 Å", "CaTi₂O₄ ends, before relaxing and in one cell of its face, in CaO, O at 1.4 Å, Ti at 1.9 Å, O at 2.5 Å"], "other_endings": ["in the same DFT with CaTi₂O₄ ending in O, Ti at 0.4 Å, O at 1.1 Å, Ti at 1.7 Å, which ranks 0.13 J/m² behind: electron barrier 3.50 eV, hole barrier 4.70 eV, dipole −0.71 eV and work of separation 1.17 J/m², with a bare work function of 2.85 eV for CaTi₂O₄ and O–Al nearest across (its joined cell's furthest atom, of O, moved 0.50 Å; less sure, for an unsettled relaxation)"], "bonding": "shortest distance across 1.85 Å (O–Al, the film's atom first); contacts within 1.17 times their covalent radii and 0.7 Å of both atoms' shortest: O–Al 4.1 per nm² at 1.85 Å, Ca–O 13.7 per nm² at 2.29–2.81 Å, Ca–Al 4.1 per nm² at 2.90–2.97 Å", "structure": {"cell_A": [[0.0, 5.115, 0.0], [-14.247, 0.0, 0.0], [0.0, 0.0, 44.8]], "symbols": "O O Al Al O O Al Al O O O O Al Al O O Al Al O O O O Al Al O O Al Al O O O O Al Al O O Al Al O O O O Al Al O O Al Al O O O O Al Al O O Al Al O O O O Al Al O O Al Al O O O O Al Al O O Al Al O O O O Al Al O O Al Al O O O O Al Al O O Al Al O O O O Al Al O O Al Al O O O O Al Al O O Al Al O O O O Al Al O O Al Al O O O O Al Al O O Al Al O O O O Al Al O O Al Al O O O Ti O Ti O Ca O O Ti O Ti O Ca O O Ti O Ti O Ca O O Ti O Ti O Ca O O Ti O Ti O Ca O O Ti O Ti O Ca O O Ti O Ti O Ca O O Ti O Ti O Ca O O Ti O Ti O Ca O O Ti O Ti O Ca O O Ti O Ti O Ca O O Ti O Ti O Ca O O Ti O Ti O Ca O O Ti O Ti O Ca O O Ti O Ti O Ca O", "substrate_atoms": 150, "positions_from_the_learned_potential_A": [[-6.36, 1.02, 6.64], [-5.51, 3.57, 6.64], [-4.88, 0.12, 7.05], [-6.99, 2.68, 7.05], [-8.05, 4.15, 7.56], [-8.57, 1.6, 7.56], [-7.14, 0.47, 8.33], [-9.48, 3.03, 8.33], [-5.48, 4.85, 8.78], [-6.39, 2.29, 8.78], [-8.76, 3.12, 10.06], [-7.86, 0.56, 10.06], [-7.12, 2.35, 10.44], [-4.75, 4.91, 10.44], [-5.67, 1.23, 11.15], [-6.2, 3.79, 11.15], [-9.5, 2.68, 11.86], [-7.12, 0.12, 11.86], [-7.85, 1.91, 12.21], [-8.77, 4.47, 12.21], [-6.4, 0.21, 13.56], [-5.48, 2.76, 13.56], [-4.75, 4.55, 13.92], [-7.12, 2.0, 13.92], [-8.04, 3.44, 14.62], [-8.58, 0.88, 14.62], [-7.12, 4.88, 15.33], [-9.5, 2.32, 15.33], [-5.48, 4.11, 15.69], [-6.4, 1.56, 15.69], [-8.77, 2.41, 17.03], [-7.85, 4.97, 17.03], [-7.12, 1.64, 17.39], [-4.75, 4.2, 17.39], [-5.66, 0.52, 18.11], [-6.2, 3.07, 18.12], [-9.48, 1.96, 18.78], [-7.11, 4.51, 18.77], [-7.85, 1.18, 19.22], [-8.76, 3.75, 19.2], [-6.33, 4.52, 20.44], [-5.43, 2.01, 20.59], [-4.6, 3.74, 21.01], [-7.06, 1.23, 20.9], [-8.06, 2.62, 21.68], [-8.63, 0.07, 21.71], [-7.04, 4.05, 22.0], [-9.6, 1.68, 22.17], [-5.62, 3.25, 22.82], [-6.44, 0.58, 22.55], [-1.61, 1.02, 6.64], [-0.77, 3.57, 6.64], [-0.13, 0.12, 7.05], [-2.24, 2.68, 7.05], [-3.3, 4.15, 7.56], [-3.82, 1.6, 7.56], [-2.39, 0.47, 8.33], [-4.73, 3.03, 8.33], [-0.73, 4.85, 8.78], [-1.64, 2.29, 8.78], [-4.01, 3.12, 10.06], [-3.11, 0.56, 10.06], [-2.37, 2.35, 10.44], [-0.0, 4.91, 10.44], [-0.92, 1.23, 11.15], [-1.45, 3.79, 11.15], [-4.75, 2.68, 11.86], [-2.37, 0.12, 11.86], [-3.1, 1.91, 12.21], [-4.02, 4.47, 12.21], [-1.65, 0.21, 13.56], [-0.73, 2.76, 13.56], [-0.0, 4.55, 13.92], [-2.37, 2.0, 13.92], [-3.29, 3.44, 14.62], [-3.83, 0.88, 14.62], [-2.37, 4.88, 15.33], [-4.75, 2.32, 15.33], [-0.73, 4.11, 15.69], [-1.65, 1.56, 15.69], [-4.02, 2.41, 17.03], [-3.1, 4.97, 17.03], [-2.37, 1.64, 17.39], [-0.0, 4.2, 17.39], [-0.93, 0.52, 18.09], [-1.46, 3.1, 18.09], [-4.75, 1.97, 18.83], [-2.38, 4.55, 18.82], [-3.13, 1.2, 19.23], [-3.98, 3.73, 19.26], [-1.66, 4.67, 20.53], [-0.78, 2.08, 20.38], [-0.05, 3.91, 20.8], [-2.44, 1.32, 20.96], [-3.31, 2.71, 21.93], [-3.75, 0.12, 21.83], [-2.09, 4.4, 22.54], [-4.86, 1.43, 22.57], [-0.63, 3.36, 22.48], [-1.44, 0.96, 22.64], [-11.11, 1.02, 6.64], [-10.26, 3.57, 6.64], [-9.63, 0.12, 7.05], [-11.74, 2.68, 7.05], [-12.8, 4.15, 7.56], [-13.32, 1.6, 7.56], [-11.89, 0.47, 8.33], [-14.23, 3.03, 8.33], [-10.23, 4.85, 8.78], [-11.14, 2.29, 8.78], [-13.51, 3.12, 10.06], [-12.61, 0.56, 10.06], [-11.87, 2.35, 10.44], [-9.5, 4.91, 10.44], [-10.42, 1.23, 11.15], [-10.95, 3.79, 11.15], [-14.25, 2.68, 11.86], [-11.87, 0.12, 11.86], [-12.6, 1.91, 12.21], [-13.52, 4.47, 12.21], [-11.15, 0.21, 13.56], [-10.23, 2.76, 13.56], [-9.5, 4.55, 13.92], [-11.87, 2.0, 13.92], [-12.79, 3.44, 14.62], [-13.33, 0.88, 14.62], [-11.87, 4.88, 15.33], [-14.25, 2.32, 15.33], [-10.23, 4.11, 15.69], [-11.15, 1.56, 15.69], [-13.52, 2.41, 17.03], [-12.6, 4.97, 17.03], [-11.87, 1.64, 17.39], [-9.5, 4.2, 17.39], [-10.41, 0.53, 18.08], [-10.95, 3.08, 18.09], [-0.01, 1.98, 18.73], [-11.88, 4.52, 18.75], [-12.63, 1.21, 19.16], [-13.52, 3.77, 19.16], [-11.19, 4.62, 20.42], [-10.23, 2.0, 20.46], [-9.63, 3.87, 20.84], [-11.85, 1.18, 20.82], [-12.73, 2.61, 21.63], [-13.29, 0.14, 21.64], [-12.0, 4.08, 22.53], [-0.02, 1.67, 21.93], [-10.32, 3.34, 22.52], [-11.04, 0.7, 22.73], [-9.83, 4.22, 38.16], [-8.04, 4.79, 37.58], [-6.24, 0.39, 37.08], [-10.14, 3.1, 36.51], [-8.3, 3.93, 35.95], [-9.39, 0.4, 34.56], [-10.29, 2.58, 34.59], [-8.28, 3.95, 33.15], [-10.12, 3.14, 32.73], [-6.21, 0.47, 32.07], [-8.0, 4.96, 31.42], [-9.84, 4.15, 31.0], [-8.72, 2.61, 29.54], [-7.82, 0.41, 29.54], [-9.82, 4.19, 28.2], [-7.98, 4.95, 27.73], [-6.21, 0.51, 27.03], [-10.09, 3.09, 26.54], [-8.24, 3.94, 26.01], [-9.54, 4.7, 24.26], [-10.15, 2.51, 24.89], [-12.68, 0.13, 38.16], [-10.89, 0.7, 37.58], [-9.09, 1.41, 37.08], [-12.99, 4.13, 36.51], [-11.14, 4.95, 35.95], [-12.24, 1.42, 34.56], [-13.14, 3.6, 34.59], [-11.13, 4.98, 33.15], [-12.97, 4.16, 32.73], [-9.06, 1.49, 32.07], [-10.85, 0.87, 31.42], [-12.69, 0.05, 31.0], [-11.57, 3.63, 29.54], [-10.67, 1.43, 29.54], [-12.73, 0.04, 28.02], [-10.84, 0.84, 27.72], [-9.02, 1.55, 27.3], [-12.92, 4.23, 26.25], [-11.04, 5.0, 25.98], [-12.04, 1.56, 24.59], [-12.74, 3.78, 24.25], [-1.28, 1.15, 38.16], [-13.74, 1.72, 37.58], [-11.94, 2.43, 37.08], [-1.59, 0.03, 36.51], [-13.99, 0.86, 35.95], [-0.85, 2.45, 34.56], [-1.75, 4.62, 34.59], [-13.98, 0.89, 33.15], [-1.58, 0.07, 32.73], [-11.91, 2.52, 32.07], [-13.7, 1.89, 31.42], [-1.29, 1.08, 31.0], [-0.17, 4.66, 29.54], [-13.52, 2.45, 29.54], [-1.29, 1.03, 28.02], [-13.72, 1.89, 27.62], [-11.93, 2.53, 27.04], [-1.62, 0.04, 26.25], [-13.96, 0.89, 25.78], [-0.83, 2.52, 24.57], [-2.07, 4.37, 24.43], [-4.13, 2.18, 38.16], [-2.34, 2.74, 37.58], [-0.54, 3.46, 37.08], [-4.44, 1.06, 36.51], [-2.6, 1.88, 35.95], [-3.7, 3.47, 34.56], [-4.59, 0.53, 34.59], [-2.58, 1.91, 33.15], [-4.43, 1.1, 32.73], [-0.51, 3.54, 32.07], [-2.3, 2.91, 31.42], [-4.14, 2.1, 31.0], [-3.02, 0.56, 29.54], [-2.12, 3.48, 29.54], [-4.13, 2.1, 28.07], [-2.26, 2.92, 27.63], [-0.49, 3.53, 26.85], [-4.37, 1.13, 26.38], [-2.57, 1.92, 25.9], [-3.95, 3.31, 24.51], [-4.57, 0.97, 24.39], [-6.98, 3.2, 38.16], [-5.19, 3.76, 37.58], [-3.39, 4.48, 37.08], [-7.29, 2.08, 36.51], [-5.45, 2.91, 35.95], [-6.54, 4.49, 34.56], [-7.44, 1.55, 34.59], [-5.43, 2.93, 33.15], [-7.28, 2.12, 32.73], [-3.36, 4.56, 32.07], [-5.15, 3.94, 31.42], [-6.99, 3.12, 31.0], [-5.87, 1.59, 29.54], [-4.97, 4.5, 29.54], [-6.97, 3.16, 28.16], [-5.18, 3.95, 27.69], [-3.39, 4.55, 26.98], [-7.38, 2.14, 26.32], [-5.54, 2.98, 25.98], [-6.45, 4.82, 24.72], [-7.83, 1.34, 24.8]], "relaxed_positions_A": [[-6.36, 1.02, 6.64], [-5.51, 3.57, 6.64], [-4.88, 0.12, 7.05], [-6.99, 2.68, 7.05], [-8.05, 4.15, 7.56], [-8.57, 1.6, 7.56], [-7.14, 0.47, 8.33], [-9.48, 3.03, 8.33], [-5.48, 4.85, 8.78], [-6.39, 2.29, 8.78], [-8.76, 3.12, 10.06], [-7.86, 0.56, 10.06], [-7.12, 2.35, 10.44], [-4.75, 4.91, 10.44], [-5.67, 1.23, 11.15], [-6.2, 3.79, 11.15], [-9.5, 2.68, 11.86], [-7.12, 0.12, 11.86], [-7.85, 1.91, 12.21], [-8.77, 4.47, 12.21], [-6.4, 0.21, 13.56], [-5.48, 2.76, 13.56], [-4.75, 4.55, 13.92], [-7.12, 2.0, 13.92], [-8.04, 3.44, 14.62], [-8.58, 0.88, 14.62], [-7.12, 4.88, 15.33], [-9.5, 2.32, 15.33], [-5.48, 4.11, 15.69], [-6.4, 1.56, 15.69], [-8.77, 2.41, 17.03], [-7.85, 4.97, 17.03], [-7.12, 1.64, 17.39], [-4.75, 4.2, 17.39], [-5.67, 0.52, 18.09], [-6.2, 3.07, 18.09], [-9.49, 1.96, 18.8], [-7.11, 4.51, 18.79], [-7.84, 1.18, 19.2], [-8.77, 3.75, 19.19], [-6.34, 4.51, 20.43], [-5.44, 2.01, 20.56], [-4.61, 3.72, 21.02], [-7.08, 1.24, 20.91], [-8.07, 2.65, 21.66], [-8.63, 0.11, 21.69], [-7.03, 4.07, 22.01], [-9.61, 1.71, 22.19], [-5.61, 3.25, 22.79], [-6.44, 0.59, 22.54], [-1.61, 1.02, 6.64], [-0.77, 3.57, 6.64], [-0.13, 0.12, 7.05], [-2.24, 2.68, 7.05], [-3.3, 4.15, 7.56], [-3.82, 1.6, 7.56], [-2.39, 0.47, 8.33], [-4.73, 3.03, 8.33], [-0.73, 4.85, 8.78], [-1.64, 2.29, 8.78], [-4.01, 3.12, 10.06], [-3.11, 0.56, 10.06], [-2.37, 2.35, 10.44], [-0.0, 4.91, 10.44], [-0.92, 1.23, 11.15], [-1.45, 3.79, 11.15], [-4.75, 2.68, 11.86], [-2.37, 0.12, 11.86], [-3.1, 1.91, 12.21], [-4.02, 4.47, 12.21], [-1.65, 0.21, 13.56], [-0.73, 2.76, 13.56], [0.0, 4.55, 13.92], [-2.37, 2.0, 13.92], [-3.29, 3.44, 14.62], [-3.83, 0.88, 14.62], [-2.37, 4.88, 15.33], [-4.75, 2.32, 15.33], [-0.73, 4.11, 15.69], [-1.65, 1.56, 15.69], [-4.02, 2.41, 17.03], [-3.1, 4.97, 17.03], [-2.37, 1.64, 17.39], [0.0, 4.2, 17.39], [-0.93, 0.53, 18.07], [-1.46, 3.1, 18.07], [-4.75, 1.97, 18.85], [-2.38, 4.54, 18.84], [-3.13, 1.19, 19.22], [-3.99, 3.73, 19.24], [-1.64, 4.66, 20.52], [-0.78, 2.07, 20.37], [-0.03, 3.89, 20.81], [-2.43, 1.3, 20.97], [-3.31, 2.69, 21.91], [-3.75, 0.1, 21.81], [-2.09, 4.39, 22.58], [-4.85, 1.41, 22.59], [-0.63, 3.34, 22.48], [-1.45, 0.95, 22.62], [-11.11, 1.02, 6.64], [-10.26, 3.57, 6.64], [-9.63, 0.12, 7.05], [-11.74, 2.68, 7.05], [-12.8, 4.15, 7.56], [-13.32, 1.6, 7.56], [-11.89, 0.47, 8.33], [-14.23, 3.03, 8.33], [-10.23, 4.85, 8.78], [-11.14, 2.29, 8.78], [-13.51, 3.12, 10.06], [-12.61, 0.56, 10.06], [-11.87, 2.35, 10.44], [-9.5, 4.91, 10.44], [-10.42, 1.23, 11.15], [-10.95, 3.79, 11.15], [-14.25, 2.68, 11.86], [-11.87, 0.12, 11.86], [-12.6, 1.91, 12.21], [-13.52, 4.47, 12.21], [-11.15, 0.21, 13.56], [-10.23, 2.76, 13.56], [-9.5, 4.55, 13.92], [-11.87, 2.0, 13.92], [-12.79, 3.44, 14.62], [-13.33, 0.88, 14.62], [-11.87, 4.88, 15.33], [-14.25, 2.32, 15.33], [-10.23, 4.11, 15.69], [-11.15, 1.56, 15.69], [-13.52, 2.41, 17.03], [-12.6, 4.97, 17.03], [-11.87, 1.64, 17.39], [-9.5, 4.2, 17.39], [-10.41, 0.53, 18.06], [-10.95, 3.08, 18.08], [-0.01, 1.97, 18.75], [-11.88, 4.52, 18.76], [-12.62, 1.2, 19.15], [-13.52, 3.77, 19.15], [-11.17, 4.63, 20.4], [-10.23, 2.01, 20.46], [-9.63, 3.88, 20.86], [-11.84, 1.18, 20.85], [-12.75, 2.63, 21.59], [-13.28, 0.14, 21.63], [-12.02, 4.07, 22.56], [-0.03, 1.66, 21.94], [-10.33, 3.37, 22.52], [-11.06, 0.73, 22.72], [-9.81, 4.21, 38.18], [-8.01, 4.78, 37.6], [-6.21, 0.37, 37.1], [-10.12, 3.09, 36.53], [-8.27, 3.92, 35.98], [-9.37, 0.39, 34.58], [-10.27, 2.57, 34.62], [-8.26, 3.94, 33.17], [-10.1, 3.13, 32.75], [-6.19, 0.46, 32.1], [-7.98, 4.95, 31.44], [-9.82, 4.13, 31.02], [-8.69, 2.6, 29.56], [-7.8, 0.4, 29.56], [-9.79, 4.16, 28.2], [-7.96, 4.91, 27.75], [-6.23, 0.54, 27.09], [-10.06, 3.04, 26.53], [-8.22, 3.92, 25.99], [-9.54, 4.72, 24.3], [-10.11, 2.45, 24.86], [-12.66, 0.12, 38.18], [-10.86, 0.68, 37.6], [-9.06, 1.4, 37.1], [-12.97, 4.11, 36.53], [-11.12, 4.94, 35.98], [-12.22, 1.41, 34.58], [-13.12, 3.59, 34.62], [-11.11, 4.96, 33.17], [-12.95, 4.15, 32.75], [-9.04, 1.48, 32.1], [-10.83, 0.86, 31.44], [-12.67, 0.04, 31.02], [-11.54, 3.62, 29.56], [-10.65, 1.42, 29.56], [-12.7, 0.03, 28.07], [-10.83, 0.83, 27.74], [-8.99, 1.52, 27.32], [-12.92, 4.2, 26.29], [-11.04, 4.95, 25.99], [-12.04, 1.54, 24.66], [-12.73, 3.74, 24.24], [-1.26, 1.14, 38.18], [-13.71, 1.71, 37.6], [-11.91, 2.42, 37.1], [-1.57, 0.02, 36.53], [-13.97, 0.85, 35.98], [-0.82, 2.44, 34.58], [-1.72, 4.61, 34.62], [-13.96, 0.87, 33.17], [-1.55, 0.06, 32.75], [-11.89, 2.5, 32.1], [-13.68, 1.88, 31.44], [-1.27, 1.06, 31.02], [-0.15, 4.64, 29.56], [-13.5, 2.44, 29.56], [-1.27, 1.02, 28.05], [-13.72, 1.87, 27.63], [-11.9, 2.5, 27.07], [-1.59, 0.03, 26.27], [-13.97, 0.83, 25.77], [-0.77, 2.58, 24.64], [-2.09, 4.35, 24.43], [-4.11, 2.16, 38.18], [-2.32, 2.73, 37.6], [-0.52, 3.44, 37.1], [-4.42, 1.04, 36.53], [-2.57, 1.87, 35.98], [-3.67, 3.46, 34.58], [-4.57, 0.52, 34.62], [-2.56, 1.9, 33.17], [-4.4, 1.08, 32.75], [-0.49, 3.53, 32.1], [-2.28, 2.9, 31.44], [-4.12, 2.09, 31.02], [-3.0, 0.55, 29.56], [-2.1, 3.46, 29.56], [-4.11, 2.1, 28.09], [-2.25, 2.88, 27.66], [-0.49, 3.55, 26.94], [-4.38, 1.08, 26.41], [-2.54, 1.86, 25.91], [-3.93, 3.25, 24.55], [-4.55, 0.97, 24.36], [-6.96, 3.19, 38.18], [-5.16, 3.75, 37.6], [-3.36, 4.47, 37.1], [-7.27, 2.07, 36.53], [-5.42, 2.89, 35.98], [-6.52, 4.48, 34.58], [-7.42, 1.54, 34.62], [-5.41, 2.92, 33.17], [-7.25, 2.11, 32.75], [-3.34, 4.55, 32.1], [-5.13, 3.93, 31.44], [-6.97, 3.11, 31.02], [-5.84, 1.57, 29.56], [-4.95, 4.49, 29.56], [-6.98, 3.16, 28.17], [-5.17, 3.97, 27.68], [-3.33, 4.53, 27.05], [-7.36, 2.13, 26.32], [-5.55, 2.95, 25.98], [-6.39, 4.79, 24.75], [-7.8, 1.33, 24.8]], "largest_force_eV_per_A": 0.072}, "run_times": ["structure search with the learned potential PET-MAD and D3 (255 atoms): 791 s on 16 vCPUs (AMD EPYC).", "r²SCAN+rVV10 potentials and edges of a bulk crystal in our DFT code (10 atoms): 8 s on 16 vCPUs (AMD EPYC).", "HSE06 band edges of a bulk crystal in our DFT code (10 atoms): 20 s on 16 vCPUs (Intel Xeon).", "r²SCAN+rVV10 relaxation of a slab in our DFT code, 2 runs (150 to 255 atoms): 127 to 1,642 s each on 16 vCPUs (Intel Xeon).", "r²SCAN+rVV10 single point of a slab in our DFT code, 2 runs (150 to 255 atoms): 88 to 1,047 s each on 16 vCPUs (AMD EPYC, Intel Xeon).", "r²SCAN+rVV10 relaxation of a slab in our DFT code, 5 runs (105 to 255 atoms): 604 to 4,838 s each on 16 vCPUs (Intel Xeon).", "r²SCAN+rVV10 single point of a slab in our DFT code, 3 runs (105 to 255 atoms): 328 to 1,796 s each on 16 vCPUs (Intel Xeon)."]}